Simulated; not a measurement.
{"material": "amorphous Si₅₄Al₄₁La₅ oxide", "family": "silicate, aluminate and oxynitride glasses", "design": {"Al": 41, "Mg": 0, "Sr": 0, "La": 5, "Y": 0, "Sc": 0, "Ta": 0, "Ti": 0, "nitrogen": 0}, "nominal_atomic_percent": {"Si": 19.5, "Al": 14.8, "La": 1.8, "O": 63.9}, "method": "One small cell of this glass, which a learned potential quenched from the melt. r²SCAN in the DFT code relaxed the atoms without spin, in a cell whose volume the potential had set, and HSE06 was run on the result. A gap lies between a cell's highest filled and lowest empty levels at Γ, so tail and defect states count. The formation energy is from the elements' crystals and O₂ and N₂ molecules, with no correction. The quench is many orders of magnitude faster than any real melt's, and the glass has no hydrogen or pores, so a deposited film may be denser or lighter. This composition may crystallise or unmix when it is really melted.", "check_against_measurements": "None of these values has been checked against measurements.", "atoms_in_the_cell": {"Al": 11, "La": 1, "O": 50, "Si": 16}, "shows_crystalline_order": false, "formation_energy_ev_per_atom": -2.995, "r2scan_gap_ev": 4.869, "hse06_gap_ev": 6.025, "relaxation": {"converged": true, "steps": 7, "energy_change_ev": -0.098, "largest_force_left_ev_per_angstrom": 0.051}, "structure_from_the_learned_potential": {"cubic_cell_side_angstrom": 10.268, "positions_angstrom": {"Al": [[9.78, 8.08, 9.395], [8.512, 5.623, 4.756], [5.345, 8.759, 0.558], [0.086, 1.871, 2.769], [6.862, 9.836, 3.016], [4.041, 4.863, 6.438], [9.985, 5.148, 10.233], [9.844, 1.961, 9.869], [0.263, 0.414, 5.451], [6.689, 1.449, 0.525], [0.996, 5.132, 5.634]], "La": [[4.702, 7.699, 4.182]], "O": [[2.994, 1.95, 7.564], [1.135, 2.802, 3.793], [8.811, 6.728, 6.026], [7.174, 5.414, 1.176], [7.953, 3.034, 7.581], [0.393, 0.25, 3.617], [6.456, 3.706, 3.127], [2.854, 7.299, 9.11], [10.244, 5.453, 4.119], [7.067, 5.202, 8.845], [8.149, 3.875, 5.118], [1.579, 0.153, 6.456], [6.412, 9.501, 4.767], [3.414, 1.964, 4.828], [0.322, 1.841, 1.102], [8.738, 2.321, 3.125], [9.899, 8.938, 5.221], [7.266, 0.077, 7.304], [8.227, 1.148, 9.724], [8.302, 8.922, 9.364], [9.061, 3.668, 9.796], [0.551, 1.516, 8.533], [4.735, 6.21, 5.629], [1.098, 5.318, 9.266], [3.38, 5.061, 7.992], [0.416, 7.779, 2.972], [9.452, 1.659, 5.873], [3.37, 3.695, 2.745], [6.087, 10.218, 9.876], [3.614, 8.89, 0.679], [1.199, 6.819, 5.948], [4.901, 5.772, 2.492], [6.445, 2.917, 9.922], [6.591, 1.067, 2.179], [0.112, 5.375, 1.608], [4.941, 0.64, 6.441], [2.488, 9.962, 8.878], [2.581, 4.419, 5.251], [5.779, 8.684, 2.268], [7.223, 6.142, 3.712], [6.159, 7.431, 10.044], [8.477, 9.237, 2.88], [2.352, 6.109, 2.812], [8.901, 6.562, 9.933], [6.882, 1.69, 5.011], [10.236, 4.136, 6.587], [10.22, 8.251, 7.751], [4.907, 3.36, 6.412], [3.297, 5.168, 0.433], [0.891, 8.454, 0.124]], "Si": [[7.236, 6.277, 10.056], [7.542, 3.664, 9.019], [2.651, 5.695, 9.243], [9.037, 3.108, 6.382], [6.472, 5.24, 2.602], [10.12, 7.632, 6.314], [7.48, 2.762, 3.958], [6.441, 0.405, 5.912], [7.479, 10.154, 8.905], [0.701, 6.192, 2.812], [4.066, 2.005, 6.349], [3.441, 5.143, 2.023], [2.422, 8.675, 9.868], [1.862, 0.816, 7.905], [2.643, 3.174, 4.112], [9.891, 9.045, 3.522]]}}, "structure_relaxed_by_dft": {"cubic_cell_side_angstrom": 10.268, "positions_angstrom": {"Al": [[9.794, 8.045, 9.394], [8.544, 5.616, 4.756], [5.319, 8.726, 0.566], [0.082, 1.874, 2.757], [6.799, 9.792, 3.018], [4.069, 4.921, 6.442], [10.001, 5.134, 10.244], [9.853, 1.914, 9.868], [0.288, 0.422, 5.456], [6.69, 1.399, 0.498], [1.03, 5.142, 5.645]], "La": [[4.491, 7.767, 4.185]], "O": [[2.968, 2.009, 7.541], [1.135, 2.775, 3.814], [8.867, 6.701, 6.034], [7.136, 5.359, 1.175], [7.977, 3.029, 7.596], [0.364, 0.245, 3.62], [6.44, 3.699, 3.174], [2.849, 7.354, 9.052], [0.012, 5.44, 4.122], [7.076, 5.185, 8.85], [8.177, 3.869, 5.133], [1.61, 0.153, 6.451], [6.299, 9.501, 4.766], [3.442, 1.99, 4.823], [0.342, 1.796, 1.097], [8.726, 2.339, 3.099], [9.91, 8.942, 5.247], [7.273, 0.058, 7.266], [8.237, 1.084, 9.716], [8.294, 8.853, 9.272], [9.08, 3.643, 9.811], [0.545, 1.501, 8.513], [4.711, 6.283, 5.599], [1.077, 5.395, 9.245], [3.362, 5.081, 7.984], [0.38, 7.782, 2.974], [9.47, 1.662, 5.882], [3.316, 3.72, 2.715], [6.095, 10.166, 9.848], [3.591, 8.872, 0.688], [1.262, 6.839, 5.921], [4.898, 5.774, 2.527], [6.452, 2.887, 9.92], [6.554, 0.997, 2.14], [0.186, 5.359, 1.608], [4.941, 0.701, 6.477], [2.522, 10.01, 8.885], [2.604, 4.428, 5.242], [5.725, 8.631, 2.287], [7.288, 6.119, 3.685], [6.134, 7.388, 10.06], [8.432, 9.222, 2.933], [2.375, 6.171, 2.842], [8.895, 6.543, 9.985], [6.894, 1.664, 4.994], [0.002, 4.141, 6.599], [0.033, 8.198, 7.766], [4.92, 3.413, 6.418], [3.271, 5.265, 0.441], [0.89, 8.494, 0.109]], "Si": [[7.229, 6.255, 10.071], [7.553, 3.65, 9.037], [2.644, 5.76, 9.223], [9.07, 3.112, 6.404], [6.464, 5.23, 2.626], [10.166, 7.619, 6.322], [7.496, 2.767, 3.98], [6.41, 0.401, 5.906], [7.481, 10.112, 8.874], [0.717, 6.2, 2.821], [4.068, 2.062, 6.357], [3.435, 5.178, 2.023], [2.417, 8.709, 9.85], [1.879, 0.84, 7.897], [2.638, 3.185, 4.104], [9.853, 9.047, 3.55]]}}, "run_times": ["a learned potential's quench at 7 K/ps in LAMMPS, 4 melts to a run, 4 runs (399 atoms): 4,347 to 4,374 s each on 4 vCPUs (AMD EPYC).", "a learned potential's quench of 6 small cells in LAMMPS (80 atoms): 234 s on 4 vCPUs (AMD EPYC).", "r²SCAN relaxation, 6 runs (78 to 83 atoms): 23 to 53 s each on 16 vCPUs (AMD EPYC, Intel Xeon).", "r²SCAN single point, 6 runs (78 to 83 atoms): 5 to 18 s each on 16 vCPUs (AMD EPYC, Intel Xeon).", "HSE06 single point, 6 runs (78 to 83 atoms): 10 to 23 s each on 16 vCPUs (AMD EPYC, Intel Xeon)."]}